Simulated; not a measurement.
{"subject": "Diffusion of C as an interstitial along the coincidence interface of Si-terminated NiSi2(111) with Ta-terminated WC-type TaN(0001)", "series": ["Interstitials diffusing along the coincidence interface of Si-terminated NiSi2(111) with Ta-terminated WC-type TaN(0001), in which the moving element changes", "Diffusion of C as an interstitial along interfaces of NiSi2 (fluorite), in which the liner or cap changes"], "method": "Plane-wave PAW r²SCAN, at a cutoff of 510 eV, with no spin–orbit coupling, zero-point energy, tunnelling or entropy. The periodic cell has 189 sites and one defect, 10.1 Å from its images. Its size is fixed, as are the atoms at its second interface, 16.1 Å away through the NiSi2 and 10.9 Å on the other side. The perfect crystal's cell has 96 sites, and meshes that are about as dense. A learned potential proposed the defect's forms and the hops between them, some of several atoms at once, from 4.5 Å into the NiSi2, where heights are negative, to 1.0 Å beyond the interface. The guest wasn't tried on the sites of the TaN or inside that, where it may lie lower. An optimiser of ours then relaxed on r²SCAN's forces the forms that might be lowest, and the forms and saddles of the lowest routes, aiming at 0.03 eV/Å, on 4 k-points and with a Gaussian smearing of 0.25 eV. Those runs had no spin. Hops in which atoms pass from site to site in a ring round the cell, or that take an antisite about half its width from the rest of the defect, were left out. Each relaxed hop was traced from end to end, in steps that move no atom by more than about 1 Å, so a short one may have no points but its ends and its top. No frequencies were calculated. Each energy is a single point on 24 k-points, with a search for lower electronic states, extrapolated from a smearing of 0.15 eV. There the program solves a few k-points and interpolates to the rest, and the search's trials take a coarser mesh. The other methods are such single points on r²SCAN's deciding structures, on 24 k-points, scaled to their own volume of NiSi2: PBEsol (480 eV, lengths × 1.0007) and RPBE (480 eV, lengths × 1.0174). Lengths, charges and moments are r²SCAN's. A route is a chain of hops that carries C on without end, at least partly along the named direction, and its migration barrier is its highest point over that defect's lowest form. Each migration barrier counts from the lowest state in its own cell, so where the interface binds the mover it can have a higher one than the crystal and still carry more.", "known_errors": "In random cases without a gap, a second search, twice as hard and on another potential, changed the easiest direction's value by 0.03 eV on average (2% of the mean value), and by over 0.1 eV in 4 of 32, and the other direction's by 0.02 eV on average (1% of the mean value), and by over 0.1 eV in 3 of 32. In tests, mostly of metals' grain boundaries, a new search in a cell of about twice the area changed the easiest direction's value by 0.15 eV on average (8% of the mean value), and by over 0.1 eV in 7 of 12, and the other direction's by 0.13 eV on average (6% of the mean value), and by over 0.1 eV in 3 of 11. One ordered boundary or interface at 0 K isn't a real one, which is more disordered and has many routes. ", "lab_check": "This sort missed its lab check, of activation energies along wires' interfaces. Differences between liners or caps were off by 0.39 eV, or 128% of their measured size. Real liners and caps are often amorphous, and ours are crystals.", "clean_interface": {"method": "r²SCAN", "surface_cells_of_wire_and_partner": [7, 12], "angle_between_their_shortest_lattice_vectors_deg": 10.9, "wire_strain_percent": 0, "partner_principal_strains_percent": [-1.0, -1.0], "wire_thickness_A": 16.1, "partner_thickness_A": 10.9, "wire_atoms_in_a_full_layer": 21, "wire_atoms_added_at_the_interface": 0, "wires_outer_layers": [{"atoms": 21, "spacing_from_the_partners_first_layer_A": 2.84}], "pairs_across_the_interface": {"Ni-N": {"shortest_A": 4.12}, "Ni-Ta": {"shortest_A": 3.01, "within_3.53_A": {"pairs_per_nm2": 13.7, "mean_A": 3.1}}, "Si-N": {"shortest_A": 3.57}, "Si-Ta": {"shortest_A": 2.47, "within_3.37_A": {"pairs_per_nm2": 30.7, "mean_A": 2.84}}}, "a_layer_of_the_wire": "It has 3 planes, over which its values are means. The outermost plane is 2.12 Å from the partner's first layer.", "work_of_separation_J_m2": 3.55, "work_of_adhesion_against_a_perfect_face_J_m2": 3.55, "work_of_parting_one_layer_within_the_wire_J_m2": 2.13, "found_by": "learned potentials' searches over translations and the number of the wire's formula units, with the lowest forms relaxed in r²SCAN. The orientation and termination were chosen, and the interface was kept sharp."}, "in_the_perfect_crystal": [{"defect": "C as an interstitial", "searched": {"PET-MAD": {"starts": 19, "forms": 1, "paths": 28}, "r²SCAN": {"forms": 1, "paths": 3, "further_tops_looked_at": 5}}, "forms": [{"form": "A", "C": {"neighbours_A": {"Si": [1.78, 1.85, 1.86], "Ni": [1.91]}, "next_atom_beyond_those_A": 2.6, "Voronoi_volume_A3": 10.0, "Bader_charge_e": -2.5}, "over_the_lowest_form_eV": {"r²SCAN": 0.0}}], "main_hops": [{"hop": 1, "between_forms": ["A", "A"], "atoms_that_move_A": [["C", 0.8]], "C_at_the_top": {"neighbours_A": {"Si": [1.82, 1.82, 2.06, 2.09], "Ni": [1.9]}, "next_atom_beyond_those_A": 2.88, "Voronoi_volume_A3": 9.7, "Bader_charge_e": -2.49}, "top_over_its_two_ends_eV": {"r²SCAN": [0.15, 0.15]}, "top_over_the_lowest_form_eV": {"r²SCAN": 0.15}}, {"hop": 2, "between_forms": ["A", "A"], "atoms_that_move_A": [["C", 1.4]], "C_at_the_top": {"neighbours_A": {"Si": [1.76, 1.76], "Ni": [1.83]}, "next_atom_beyond_those_A": 2.72, "Voronoi_volume_A3": 11.3, "Bader_charge_e": -2.02}, "top_over_its_two_ends_eV": {"r²SCAN": [0.52, 0.52]}, "top_over_the_lowest_form_eV": {"r²SCAN": 0.52}}, {"hop": 3, "between_forms": ["A", "A"], "atoms_that_move_A": [["C", 1.23], ["Si", 0.88]], "C_at_the_top": {"neighbours_A": {"Si": [1.76, 1.76], "Ni": [2.1, 2.14]}, "next_atom_beyond_those_A": 2.62, "Voronoi_volume_A3": 10.1, "Bader_charge_e": -2.24}, "top_over_its_two_ends_eV": {"r²SCAN": [0.57, 0.57]}, "top_over_the_lowest_form_eV": {"r²SCAN": 0.57}}], "lowest_route_in_any_direction": {"hops_in_a_repeat": 4, "repeat_A": 3.8, "highest_hop": 3, "migration_barrier_eV": {"r²SCAN": 0.57, "PBEsol": 0.5, "RPBE": 0.45}}}], "at_the_interface": [{"defect": "C as an interstitial", "searched": {"PET-MAD": {"starts": 107, "forms": 36, "paths": 156}, "r²SCAN": {"forms": 8, "paths": 11, "further_tops_looked_at": 8}}, "forms": [{"form": "A", "C": {"height_A": -0.25, "neighbours_A": {"Si": [1.79], "Ni": [1.98], "Ta": [2.05, 2.17, 2.21]}, "next_atom_beyond_those_A": 2.78, "Voronoi_volume_A3": 10.3, "Bader_charge_e": -2.0}, "over_the_lowest_form_eV": {"r²SCAN": 0.0}}, {"form": "B", "C": {"height_A": -0.21, "neighbours_A": {"Si": [1.95], "Ni": [1.98], "Ta": [2.12, 2.15, 2.15]}, "next_atom_beyond_those_A": 2.63, "Voronoi_volume_A3": 10.0, "Bader_charge_e": -1.82}, "over_the_lowest_form_eV": {"r²SCAN": 0.15}}, {"form": "C", "C": {"height_A": -0.26, "neighbours_A": {"Ni": [1.94], "Si": [2.06, 2.08], "Ta": [2.11, 2.2, 2.23]}, "next_atom_beyond_those_A": 2.78, "Voronoi_volume_A3": 9.7, "Bader_charge_e": -2.0}, "over_the_lowest_form_eV": {"r²SCAN": 0.54}}, {"form": "D", "C": {"height_A": -0.24, "neighbours_A": {"Si": [1.84], "Ta": [2.02, 2.07], "Ni": [2.03]}, "next_atom_beyond_those_A": 2.47, "Voronoi_volume_A3": 11.3, "Bader_charge_e": -1.98}, "atoms_between_sites": ["C", "Si"], "host_atoms_well_off_their_sites": 1, "over_the_lowest_form_eV": {"r²SCAN": 0.63}}, {"form": "E", "C": {"height_A": -0.22, "neighbours_A": {"Si": [1.83], "Ta": [2.03, 2.1, 2.3], "Ni": [2.24]}, "next_atom_beyond_those_A": 2.78, "Voronoi_volume_A3": 11.2, "Bader_charge_e": -1.92}, "atoms_between_sites": ["C", "Si"], "host_atoms_well_off_their_sites": 1, "over_the_lowest_form_eV": {"r²SCAN": 0.71}}, {"form": "F", "C": {"height_A": -0.33, "neighbours_A": {"Si": [1.87, 2.38], "Ni": [2.04], "Ta": [2.1, 2.25, 2.25]}, "next_atom_beyond_those_A": 2.58, "Voronoi_volume_A3": 10.4, "Bader_charge_e": -2.0}, "atoms_between_sites": ["C", "Si"], "over_the_lowest_form_eV": {"r²SCAN": 1.0}}, {"form": "G", "C": {"height_A": -0.33, "neighbours_A": {"Si": [1.87, 2.11], "Ni": [1.89], "Ta": [2.13, 2.15, 2.34]}, "next_atom_beyond_those_A": 2.99, "Voronoi_volume_A3": 9.8, "Bader_charge_e": -2.21}, "over_the_lowest_form_eV": {"r²SCAN": 1.35}}], "main_hops": [{"hop": 1, "between_forms": ["D", "F"], "atoms_that_move_A": [["Si", 1.4]], "Si_at_the_top": {"height_A": -1.11, "neighbours_A": {"C": [1.88], "Ni": [2.21, 2.23], "Si": [2.4, 2.41], "Ta": [2.46]}, "next_atom_beyond_those_A": 2.87, "Voronoi_volume_A3": 12.9, "Bader_charge_e": 0.63}, "top_over_its_two_ends_eV": {"r²SCAN": [0.67, 0.29]}, "top_over_the_lowest_form_eV": {"r²SCAN": 1.3}}, {"hop": 2, "between_forms": ["B", "G"], "atoms_that_move_A": [["C", 1.56]], "C_at_the_top": {"height_A": -0.33, "neighbours_A": {"Si": [1.87, 2.11], "Ni": [1.89], "Ta": [2.13, 2.15, 2.34]}, "next_atom_beyond_those_A": 2.99, "Voronoi_volume_A3": 9.8, "Bader_charge_e": -2.21}, "top": "Its higher end, as no barrier was found between the two.", "top_over_its_two_ends_eV": {"r²SCAN": [1.2, 0.0]}, "top_over_the_lowest_form_eV": {"r²SCAN": 1.35}}, {"hop": 3, "between_forms": ["G", "E"], "atoms_that_move_A": [["C", 2.02]], "C_at_the_top": {"height_A": -0.22, "neighbours_A": {"Ni": [1.88], "Si": [1.93, 2.03], "Ta": [2.08, 2.11, 2.36]}, "next_atom_beyond_those_A": 3.06, "Voronoi_volume_A3": 9.5, "Bader_charge_e": -2.28}, "top_over_its_two_ends_eV": {"r²SCAN": [0.04, 0.67]}, "top_over_the_lowest_form_eV": {"r²SCAN": 1.38}}, {"hop": 4, "between_forms": ["B", "C"], "atoms_that_move_A": [["C", 3.13]], "C_at_the_top": {"height_A": -0.47, "neighbours_A": {"Si": [1.85, 2.44], "Ni": [2.07, 2.11], "Ta": [2.09, 2.3]}, "next_atom_beyond_those_A": 2.73, "Voronoi_volume_A3": 10.1, "Bader_charge_e": -1.91}, "top": "A saddle that converged only to 0.24 eV/Å.", "top_over_its_two_ends_eV": {"r²SCAN": [1.29, 0.9]}, "top_over_the_lowest_form_eV": {"r²SCAN": 1.44}}], "lowest_route_along_[-101]": {"hops_in_a_repeat": 8, "repeat_A": {"[-101]": 7.62, "[1-21]": 6.6}, "highest_hop": 4, "migration_barrier_eV": {"r²SCAN": 1.44, "PBEsol": 1.21, "RPBE": 1.24}}, "lowest_route_along_[1-21]": {"hops_in_a_repeat": 8, "repeat_A": {"[-101]": 7.62, "[1-21]": 6.6}, "highest_hop": 4, "migration_barrier_eV": {"r²SCAN": 1.44, "PBEsol": 1.21, "RPBE": 1.24}}}], "result": {"in the perfect crystal": {"migration_barrier_eV": {"r²SCAN": 0.57, "PBEsol": 0.5, "RPBE": 0.45}}, "along [-101]": {"migration_barrier_eV": {"r²SCAN": 1.44, "PBEsol": 1.21, "RPBE": 1.24}}, "along [1-21]": {"migration_barrier_eV": {"r²SCAN": 1.44, "PBEsol": 1.21, "RPBE": 1.24}}, "segregation_energy_eV_negative_if_bound": {"r²SCAN": -2.72, "PBEsol": -2.64, "RPBE": -2.54}, "easiest_top_over_the_lowest_state_in_the_perfect_crystal_eV": {"r²SCAN": -1.28, "PBEsol": -1.43, "RPBE": -1.3}, "easiest_direction_less_the_perfect_crystal_eV": {"r²SCAN": 0.87, "PBEsol": 0.71, "RPBE": 0.79}, "agreement": "The methods agree on the sign. In r²SCAN, PBEsol and RPBE the migration barrier is higher along the interface. They span 0.16 eV, or 18% of the largest.", "with_the_segregation_energy_counted": {"about": "That difference plus the segregation energy is the change in the activation energy of the flux that this defect carries, while it's dilute and in equilibrium with the perfect crystal. A strongly bound one soon fills its sites, and then gains less. Another defect may carry more.", "easiest_direction_less_the_perfect_crystal_eV": {"r²SCAN": -1.85, "PBEsol": -1.92, "RPBE": -1.75}, "agreement": "The methods agree on the sign. In r²SCAN, PBEsol and RPBE that flux has a lower activation energy along the interface. They span 0.17 eV, or 9% of the largest."}, "log10_rates": {"about": "The common logarithm of (kT/h) exp(−E/kT), per second, with that migration barrier as E. The prefactor is assumed, and entropies and correlation are left out, so it may be off by a few powers of ten. It's for a defect that is already there.", "at_100_C": {"easiest direction": {"r²SCAN": -6.6, "PBEsol": -3.5, "RPBE": -3.9, "spread": 3.1}, "perfect crystal": {"r²SCAN": 5.2, "PBEsol": 6.1, "RPBE": 6.8, "spread": 1.6}}, "at_400_C": {"easiest direction": {"r²SCAN": 2.4, "PBEsol": 4.1, "RPBE": 3.9, "spread": 1.7}, "perfect crystal": {"r²SCAN": 8.9, "PBEsol": 9.4, "RPBE": 9.8, "spread": 0.9}}}}, "structures": {"of": "C as an interstitial, at the interface, relaxed in r²SCAN", "cell_A": [[9.52, 3.2978, 0.0], [-7.616, 6.5957, 0.0], [0.0, 0.0, 26.9676]], "interface_at_z_A": 13.48, "symbols": "Si Si Si Si Si Si Si Ni Ni Ni Ni Ni Ni Ni Si Si Si Si Si Si Si N N N N N N N N N N N N Ta Ta Ta Ta Ta Ta Ta Ta Ta Ta Ta Ta Si Si Si Si Si Si Si Ni Ni Ni Ni Ni Ni Ni Si Si Si Si Si Si Si Si Si Si Si Si Si Si Ni Ni Ni Ni Ni Ni Ni Si Si Si Si Si Si Si Si Si Si Si Si Si Si Ni Ni Ni Ni Ni Ni Ni Si Si Si Si Si Si Si Si Si Si Si Si Si Si Ni Ni Ni Ni Ni Ni Ni Si Si Si Si Si Si Si Ta Ta Ta Ta Ta Ta Ta Ta Ta Ta Ta Ta N N N N N N N N N N N N Ta Ta Ta Ta Ta Ta Ta Ta Ta Ta Ta Ta N N N N N N N N N N N N Ta Ta Ta Ta Ta Ta Ta Ta Ta Ta Ta Ta C", "lowest_form_A": [[-7.61, 6.6, 25.38], [-1.95, 3.1, 25.42], [-3.95, 6.74, 25.42], [2.03, 3.43, 25.39], [0.2, 6.65, 25.42], [5.54, 3.34, 25.39], [3.86, 6.42, 25.39], [0.0, 8.83, 26.05], [5.7, 5.43, 26.37], [-5.74, 5.48, 26.05], [0.04, 2.18, 26.05], [-1.9, 5.5, 25.77], [3.76, 2.24, 26.37], [1.97, 5.52, 26.37], [7.63, 4.37, 26.93], [-3.8, 4.42, 26.81], [1.88, 1.1, 26.93], [-0.02, 4.39, 26.81], [-1.89, 7.68, 26.81], [3.81, 4.4, 0.14], [1.92, 7.72, 26.93], [3.81, 4.4, 21.87], [0.02, 7.69, 21.76], [0.96, 4.91, 21.77], [1.92, 2.19, 21.81], [4.79, 1.67, 21.77], [-1.9, 5.5, 21.66], [-0.96, 2.73, 21.76], [-4.76, 6.06, 21.76], [5.68, 6.61, 21.77], [6.66, 3.87, 21.81], [-7.61, 6.6, 21.84], [2.84, 7.13, 21.81], [5.39, 5.03, 23.35], [1.53, 8.22, 23.31], [2.47, 5.45, 23.35], [3.57, 2.71, 23.35], [6.4, 2.23, 23.23], [-0.36, 5.99, 23.13], [0.64, 3.23, 23.23], [-3.1, 6.58, 23.13], [-2.24, 3.91, 23.13], [-1.26, 1.16, 23.31], [-5.98, 7.11, 23.31], [4.39, 7.72, 23.23], [-5.73, 5.48, 1.44], [-0.02, 2.18, 1.43], [-1.92, 5.48, 1.29], [3.78, 2.2, 1.62], [1.9, 5.47, 1.62], [-0.01, 8.78, 1.43], [5.68, 5.46, 1.63], [1.89, 7.72, 2.3], [7.64, 4.35, 2.3], [-3.82, 4.42, 2.23], [1.85, 1.06, 2.3], [-0.06, 4.36, 2.23], [-1.88, 7.64, 2.22], [3.78, 4.37, 2.45], [-7.64, 6.57, 3.12], [-1.95, 3.27, 3.04], [-3.82, 6.59, 3.04], [1.85, 3.26, 3.07], [-0.01, 6.55, 3.04], [5.72, 3.25, 3.06], [3.8, 6.6, 3.06], [-3.84, 4.39, 4.57], [1.86, 1.05, 4.62], [-0.07, 4.34, 4.58], [-1.91, 7.64, 4.57], [3.76, 4.35, 4.7], [1.87, 7.67, 4.62], [7.6, 4.35, 4.62], [3.78, 6.57, 5.38], [-7.65, 6.56, 5.46], [-1.99, 3.25, 5.37], [-3.82, 6.59, 5.36], [1.83, 3.25, 5.4], [-0.02, 6.52, 5.37], [5.69, 3.24, 5.37], [-5.71, 5.46, 6.15], [-0.08, 2.18, 6.18], [-1.94, 5.44, 6.16], [3.76, 2.18, 6.17], [1.88, 5.45, 6.18], [-0.05, 8.72, 6.15], [5.66, 5.44, 6.19], [-1.99, 3.25, 7.72], [-3.82, 6.55, 7.71], [1.81, 3.26, 7.74], [-0.06, 6.5, 7.72], [5.65, 3.23, 7.71], [3.78, 6.54, 7.71], [-7.67, 6.53, 7.76], [5.62, 5.41, 8.52], [-5.7, 5.41, 8.44], [-0.09, 2.17, 8.49], [-1.96, 5.42, 8.45], [3.75, 2.18, 8.48], [1.86, 5.44, 8.5], [-0.1, 8.71, 8.43], [-3.76, 4.32, 9.44], [1.84, 1.02, 9.15], [-0.1, 4.4, 9.43], [-1.99, 7.55, 9.35], [3.72, 4.35, 9.37], [1.84, 7.66, 9.15], [7.54, 4.32, 9.24], [-0.04, 2.16, 10.79], [-1.92, 5.46, 12.46], [3.7, 2.11, 10.79], [1.84, 5.48, 10.85], [-0.1, 8.72, 10.73], [5.61, 5.4, 10.87], [-5.69, 5.37, 10.74], [7.6, 4.28, 11.51], [-3.86, 4.19, 11.84], [1.81, 0.98, 11.38], [0.08, 4.37, 11.78], [-2.04, 7.63, 11.66], [3.64, 4.36, 11.76], [1.89, 7.74, 11.37], [-1.73, 3.03, 12.34], [-4.2, 6.44, 12.38], [1.88, 3.01, 12.44], [0.13, 6.87, 12.35], [5.29, 3.11, 12.46], [3.59, 6.62, 12.44], [-7.59, 6.53, 12.33], [5.38, 4.98, 14.56], [1.65, 8.19, 14.43], [2.54, 5.45, 14.56], [3.52, 2.8, 14.58], [-1.22, 8.77, 14.59], [-0.29, 6.0, 14.62], [0.59, 3.33, 14.59], [-3.12, 6.65, 14.61], [-2.27, 3.88, 14.63], [8.24, 4.4, 14.5], [1.63, 0.6, 14.42], [-5.02, 4.43, 14.57], [3.82, 4.4, 16.04], [0.04, 7.69, 16.02], [0.97, 4.94, 16.07], [1.9, 2.22, 15.99], [4.78, 1.69, 16.05], [-1.9, 5.51, 16.07], [-0.97, 2.74, 16.04], [-4.75, 6.09, 16.01], [5.7, 6.6, 16.06], [6.67, 3.85, 16.01], [-7.59, 6.59, 15.94], [2.88, 7.14, 15.98], [5.4, 4.95, 17.47], [1.61, 8.25, 17.42], [2.55, 5.5, 17.47], [3.5, 2.76, 17.47], [-1.25, 8.8, 17.46], [-0.3, 6.05, 17.47], [0.64, 3.29, 17.46], [-3.17, 6.61, 17.46], [-2.22, 3.85, 17.47], [8.26, 4.39, 17.44], [1.59, 0.56, 17.42], [-5.08, 4.41, 17.45], [3.81, 4.4, 18.92], [0.02, 7.71, 18.9], [0.97, 4.94, 18.91], [1.91, 2.2, 18.9], [4.77, 1.67, 18.9], [-1.9, 5.5, 18.89], [-0.94, 2.74, 18.9], [-4.77, 6.06, 18.89], [5.7, 6.6, 18.91], [6.67, 3.86, 18.91], [-7.61, 6.6, 18.89], [2.86, 7.15, 18.9], [5.39, 4.95, 20.38], [1.6, 8.25, 20.36], [2.55, 5.49, 20.38], [3.5, 2.76, 20.38], [6.36, 2.21, 20.35], [-0.3, 6.05, 20.32], [0.64, 3.28, 20.35], [-3.17, 6.61, 20.32], [-2.22, 3.84, 20.32], [8.25, 4.39, 20.36], [1.59, 0.56, 20.36], [4.43, 7.7, 20.35], [-2.82, 0.59, 13.23]], "top_of_the_easiest_route_A": [[-7.61, 6.6, 25.38], [-1.95, 3.1, 25.42], [-3.95, 6.74, 25.42], [2.03, 3.43, 25.39], [0.2, 6.65, 25.42], [5.54, 3.34, 25.39], [3.86, 6.42, 25.39], [0.0, 8.83, 26.05], [5.7, 5.43, 26.37], [-5.74, 5.48, 26.05], [0.04, 2.18, 26.05], [-1.9, 5.5, 25.77], [3.76, 2.24, 26.37], [1.97, 5.52, 26.37], [7.63, 4.37, 26.93], [-3.8, 4.42, 26.81], [1.88, 1.1, 26.93], [-0.02, 4.39, 26.81], [-1.89, 7.68, 26.81], [3.81, 4.4, 0.14], [1.92, 7.72, 26.93], [3.81, 4.4, 21.87], [0.02, 7.69, 21.76], [0.96, 4.91, 21.77], [1.92, 2.19, 21.81], [4.79, 1.67, 21.77], [-1.9, 5.5, 21.66], [-0.96, 2.73, 21.76], [-4.76, 6.06, 21.76], [5.68, 6.61, 21.77], [6.66, 3.87, 21.81], [-7.61, 6.6, 21.84], [2.84, 7.13, 21.81], [5.39, 5.03, 23.35], [1.53, 8.22, 23.31], [2.47, 5.45, 23.35], [3.57, 2.71, 23.35], [6.4, 2.23, 23.23], [-0.36, 5.99, 23.13], [0.64, 3.23, 23.23], [-3.1, 6.58, 23.13], [-2.24, 3.91, 23.13], [-1.26, 1.16, 23.31], [-5.98, 7.11, 23.31], [4.39, 7.72, 23.23], [-5.73, 5.52, 1.44], [-0.02, 2.21, 1.43], [-1.92, 5.51, 1.29], [3.78, 2.23, 1.63], [1.9, 5.51, 1.62], [-0.01, 8.81, 1.43], [5.68, 5.5, 1.63], [1.88, 7.75, 2.3], [7.63, 4.4, 2.3], [-3.82, 4.47, 2.23], [1.85, 1.09, 2.3], [-0.06, 4.39, 2.23], [-1.88, 7.68, 2.22], [3.79, 4.42, 2.45], [-7.64, 6.62, 3.11], [-1.95, 3.32, 3.04], [-3.81, 6.64, 3.04], [1.85, 3.31, 3.06], [-0.01, 6.59, 3.04], [5.71, 3.3, 3.06], [3.8, 6.65, 3.06], [-3.84, 4.48, 4.58], [1.86, 1.12, 4.62], [-0.06, 4.41, 4.58], [-1.9, 7.71, 4.57], [3.77, 4.44, 4.69], [1.87, 7.74, 4.62], [7.59, 4.43, 4.62], [3.78, 6.66, 5.37], [-7.66, 6.64, 5.45], [-1.99, 3.33, 5.38], [-3.82, 6.69, 5.38], [1.85, 3.33, 5.38], [-0.01, 6.59, 5.38], [5.68, 3.32, 5.36], [-5.71, 5.55, 6.14], [-0.06, 2.27, 6.15], [-1.95, 5.54, 6.18], [3.77, 2.27, 6.21], [1.89, 5.52, 6.18], [-0.06, 8.8, 6.14], [5.65, 5.52, 6.18], [-1.99, 3.37, 7.73], [-3.82, 6.68, 7.73], [1.85, 3.37, 7.72], [-0.07, 6.61, 7.72], [5.64, 3.34, 7.71], [3.78, 6.65, 7.71], [-7.68, 6.65, 7.74], [5.63, 5.53, 8.51], [-5.71, 5.54, 8.41], [-0.06, 2.31, 8.43], [-1.97, 5.54, 8.48], [3.76, 2.32, 8.57], [1.88, 5.53, 8.5], [-0.12, 8.81, 8.42], [-3.81, 4.44, 9.44], [1.85, 1.15, 9.16], [-0.1, 4.52, 9.41], [-2.02, 7.65, 9.44], [3.76, 4.5, 9.46], [1.83, 7.78, 9.09], [7.58, 4.45, 9.16], [-0.02, 2.3, 10.72], [-2.0, 5.45, 12.44], [3.74, 2.31, 10.93], [1.83, 5.58, 10.84], [-0.22, 8.86, 10.72], [5.7, 5.52, 10.86], [-5.79, 5.56, 10.69], [7.6, 4.42, 11.4], [-4.08, 4.31, 11.8], [1.79, 1.15, 11.39], [0.06, 4.49, 11.8], [-2.1, 7.77, 11.85], [3.77, 4.56, 11.92], [1.72, 7.91, 11.29], [-1.55, 2.99, 12.47], [-4.24, 6.59, 12.39], [1.91, 3.24, 12.42], [0.02, 6.97, 12.35], [5.78, 3.39, 12.4], [3.15, 7.01, 12.54], [-7.67, 6.7, 12.33], [5.36, 4.93, 14.6], [1.63, 8.2, 14.42], [2.56, 5.42, 14.56], [3.52, 2.76, 14.55], [-1.26, 8.74, 14.57], [-0.28, 5.98, 14.61], [0.59, 3.31, 14.59], [-3.12, 6.64, 14.62], [-2.26, 3.88, 14.64], [8.21, 4.39, 14.47], [1.6, 0.59, 14.44], [-5.05, 4.46, 14.6], [3.82, 4.38, 16.05], [0.04, 7.67, 16.0], [0.98, 4.93, 16.06], [1.92, 2.21, 15.99], [4.78, 1.66, 16.05], [-1.89, 5.5, 16.08], [-0.97, 2.73, 16.03], [-4.76, 6.08, 16.02], [5.69, 6.58, 16.06], [6.67, 3.81, 16.02], [-7.61, 6.59, 15.93], [2.88, 7.13, 15.98], [5.4, 4.93, 17.48], [1.6, 8.24, 17.42], [2.55, 5.49, 17.47], [3.5, 2.74, 17.47], [-1.25, 8.78, 17.46], [-0.3, 6.04, 17.47], [0.64, 3.28, 17.46], [-3.17, 6.6, 17.47], [-2.22, 3.84, 17.47], [8.26, 4.38, 17.43], [1.58, 0.55, 17.42], [-5.08, 4.4, 17.46], [3.81, 4.39, 18.92], [0.02, 7.7, 18.89], [0.97, 4.94, 18.9], [1.91, 2.19, 18.9], [4.77, 1.66, 18.9], [-1.9, 5.49, 18.89], [-0.95, 2.73, 18.9], [-4.77, 6.05, 18.89], [5.7, 6.59, 18.9], [6.67, 3.84, 18.91], [-7.61, 6.59, 18.89], [2.86, 7.14, 18.9], [5.39, 4.94, 20.38], [1.6, 8.24, 20.36], [2.55, 5.49, 20.38], [3.5, 2.75, 20.38], [6.36, 2.21, 20.35], [-0.3, 6.04, 20.32], [0.64, 3.28, 20.35], [-3.17, 6.6, 20.32], [-2.22, 3.84, 20.32], [8.25, 4.39, 20.36], [1.59, 0.55, 20.36], [4.43, 7.7, 20.35], [-4.82, 2.81, 13.01]]}, "run_times": ["search for forms and paths on the learned potential PET-MAD (190 atoms): 3,954 s on 16 vCPUs (AMD EPYC).", "r²SCAN relaxations of forms, paths and saddles in the DFT code, 11 runs (190 atoms): 26 to 220 s each on one H100.", "force constants on the learned potential PET-MAD, from which DFT's optimiser starts, 8 runs (190 atoms): 64 to 251 s each on 8 vCPUs (AMD EPYC, Intel Xeon).", "search for forms and paths on the learned potential PET-MAD, 12 runs (97 to 190 atoms): 2 to 1,439 s each on 8 vCPUs (AMD EPYC, Intel Xeon).", "r²SCAN single point, with a search for lower electronic states, in the DFT code, 11 runs (190 atoms): 73 to 100 s each on one H100.", "PBEsol stresses of the perfect crystal, for its lattice, in the DFT code (3 atoms): 6 s on 16 vCPUs (AMD EPYC).", "PBEsol single point, with a search for lower electronic states, in the DFT code, 3 runs (190 atoms): 31 to 35 s each on one H100.", "RPBE stresses of the perfect crystal, for its lattice, in the DFT code (3 atoms): 6 s on 16 vCPUs (AMD EPYC).", "RPBE single point, with a search for lower electronic states, in the DFT code, 3 runs (190 atoms): 34 to 44 s each on one H100.", "r²SCAN single point, with a search for lower electronic states, in the DFT code (189 atoms): 75 s on one H200.", "PBEsol single point, with a search for lower electronic states, in the DFT code (189 atoms): 39 s on one H200.", "RPBE single point, with a search for lower electronic states, in the DFT code (189 atoms): 31 s on one H200.", "r²SCAN relaxations of forms, paths and saddles in the DFT code, 6 runs (97 atoms): 165 to 401 s each on 8 vCPUs (AMD EPYC, Intel Xeon).", "r²SCAN single point, with a search for lower electronic states, in the DFT code, 5 runs (96 to 97 atoms): 403 to 896 s each on 8 vCPUs (AMD EPYC, Intel Xeon).", "PBEsol single point, with a search for lower electronic states, in the DFT code, 4 runs (96 to 97 atoms): 211 to 286 s each on 8 vCPUs (AMD EPYC, Intel Xeon).", "RPBE single point, with a search for lower electronic states, in the DFT code, 4 runs (96 to 97 atoms): 232 to 643 s each on 8 vCPUs (AMD EPYC, Intel Xeon)."]}